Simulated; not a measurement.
{"series": "Clusters of 3 atoms on Si(100)-(2×1), with one F on each dimer atom", "what_changes": "the metal", "about": "These values are gathered from the members' own records, and the series may have further members that aren't given here. A pair of members is compared in the methods that have both. The methods disagree on it if two put it in opposite orders, each by more than any stated margin, and it's otherwise too close to tell if one is within that margin. Signs are counted likewise. A percentage is null where the mean size is within the margin. Agreement between methods doesn't show that they're right.", "quantities": [{"quantity": "binding per atom, against lone adatoms, in eV", "methods_and_checks": ["Slab DFT in our DFT code, on the lowest flat and heaped clusters that a search with learned potentials and DFT found. Each semilocal method relaxed those, and any hybrid's or VASP's values are single points. A positive binding is a gain. One that breaks or much stretches a bond of the slab counts as reacted, and is used only where no other was found, or where most clusters react. A cluster is heaped if an atom sits on top of others, or stands over 1.2 Å above one and clearly further from the slab, so an upright one counts. Any other is called flat, and can be tilted, puckered or even three-dimensional. Either may be a saddle. This method missed our own marks against measurements. In r²SCAN+rVV10, dimers' binding on metals had a median error of 47% (0.09 eV; always guessing the measured median gives 34%), too strong in 6 of 14, with the right sign in 10 of 11 changes over 0.1 eV. Lone atoms' binding, nearly all on metals, had a median error of 26% (0.53 eV; always guessing the measured median gives 15%), too strong in 21 of 26, with the right sign in 48 of 62 changes over 0.1 eV. Whether the flat cluster of six is the lower gave the observed wetting in 50 of 59 pairs, and wrongly said 'wets' in 9 and 'does not wet' in 0, while guessing that metals alone are wetted gets 50. No nitride, silica or passivated face was among these. The search can miss a form's lowest cluster, and the slab, its mesh or a sheet's cell can be too small. A search of twice the effort from another seed, on 25 random pairs whose surface mostly stays intact, ended over 0.1 eV lower for 8 of 129 structures and as much higher for 1 (by at most 1.2 eV, or 11% of that one's binding against free atoms). It found 6 forms that the first hadn't, and missed 3. With a denser mesh (and a metal one layer thicker) or a wider sheet, the binding per atom of 12 clusters of four against free atoms moved by at most 0.09 eV (2%). Heaped less flat moved by at most 0.11 eV (10% of its mean size), but for one case whose new search missed the lowest heap, by 2.0 eV."], "members": [{"member": "Co", "note": "The cluster that the energies use lies wholly beneath the slab's top layer, so they say nothing of how the metal binds to this surface or wets it. The surface reacts, and a lower structure may well have been missed.", "r²SCAN+rVV10": -0.12, "PBEsol": -0.33, "rev-vdW-DF2": -0.18}, {"member": "Cu", "note": "In r²SCAN+rVV10 the lone adatom has sunk into the surface, while 3 of the 3 atoms of the cluster that the energies use lie over 1.5 Å higher. So its bindings against lone adatoms include the cost of bringing those up, and don't say how atoms bind when they meet on top of the surface. The surface reacts, and a lower structure may well have been missed.", "r²SCAN+rVV10": 0.51, "PBEsol": 0.24, "rev-vdW-DF2": 0.57}, {"member": "Rh", "note": "The cluster that the energies use lies wholly beneath the slab's top layer, so they say nothing of how the metal binds to this surface or wets it. The surface reacts, and a lower structure may well have been missed.", "r²SCAN+rVV10": 0.4, "PBEsol": 0.3, "rev-vdW-DF2": 0.4}, {"member": "Ru", "note": "The cluster that the energies use lies wholly beneath the slab's top layer, so they say nothing of how the metal binds to this surface or wets it. The surface reacts, and a lower structure may well have been missed.", "r²SCAN+rVV10": 0.83, "PBEsol": 0.75, "rev-vdW-DF2": 0.93}], "agreement": {"margin": 0.04, "all methods": {"on_each_member's_sign": {"agree": 4, "disagree": 0}, "on_each_pair's_order": {"agree": 5, "disagree": 1}}, "PBEsol against r²SCAN+rVV10": {"on_each_member's_sign": {"agree": 4, "disagree": 0}, "on_each_pair's_order": {"agree": 5, "disagree": 1}, "mean_difference": -0.165, "mean_absolute_difference_as_percent_of_the_mean_size": 35.5, "mean_absolute_difference_in_changes_between_members_as_percent_of_their_mean_size": 23.0}, "rev-vdW-DF2 against r²SCAN+rVV10": {"on_each_member's_sign": {"agree": 4, "disagree": 0}, "on_each_pair's_order": {"agree": 6, "disagree": 0}, "mean_difference": 0.025, "mean_absolute_difference_as_percent_of_the_mean_size": 11.8, "mean_absolute_difference_in_changes_between_members_as_percent_of_their_mean_size": 18.2}}}, {"quantity": "energy per atom over the bulk metal, in eV", "methods_and_checks": ["Slab DFT in our DFT code, on the lowest flat and heaped clusters that a search with learned potentials and DFT found. Each semilocal method relaxed those, and any hybrid's or VASP's values are single points. A positive binding is a gain. One that breaks or much stretches a bond of the slab counts as reacted, and is used only where no other was found, or where most clusters react. A cluster is heaped if an atom sits on top of others, or stands over 1.2 Å above one and clearly further from the slab, so an upright one counts. Any other is called flat, and can be tilted, puckered or even three-dimensional. Either may be a saddle. This method missed our own marks against measurements. In r²SCAN+rVV10, dimers' binding on metals had a median error of 47% (0.09 eV; always guessing the measured median gives 34%), too strong in 6 of 14, with the right sign in 10 of 11 changes over 0.1 eV. Lone atoms' binding, nearly all on metals, had a median error of 26% (0.53 eV; always guessing the measured median gives 15%), too strong in 21 of 26, with the right sign in 48 of 62 changes over 0.1 eV. Whether the flat cluster of six is the lower gave the observed wetting in 50 of 59 pairs, and wrongly said 'wets' in 9 and 'does not wet' in 0, while guessing that metals alone are wetted gets 50. No nitride, silica or passivated face was among these. The search can miss a form's lowest cluster, and the slab, its mesh or a sheet's cell can be too small. A search of twice the effort from another seed, on 25 random pairs whose surface mostly stays intact, ended over 0.1 eV lower for 8 of 129 structures and as much higher for 1 (by at most 1.2 eV, or 11% of that one's binding against free atoms). It found 6 forms that the first hadn't, and missed 3. With a denser mesh (and a metal one layer thicker) or a wider sheet, the binding per atom of 12 clusters of four against free atoms moved by at most 0.09 eV (2%). Heaped less flat moved by at most 0.11 eV (10% of its mean size), but for one case whose new search missed the lowest heap, by 2.0 eV."], "members": [{"member": "Co", "note": "The cluster that the energies use lies wholly beneath the slab's top layer, so they say nothing of how the metal binds to this surface or wets it. The surface reacts, and a lower structure may well have been missed.", "r²SCAN+rVV10": 1.22, "PBEsol": 0.88, "rev-vdW-DF2": 1.14}, {"member": "Cu", "note": "The surface reacts, and a lower structure may well have been missed.", "r²SCAN+rVV10": 1.24, "PBEsol": 1.14, "rev-vdW-DF2": 1.17}, {"member": "Ir", "note": "The surface reacts, and a lower structure may well have been missed.", "r²SCAN+rVV10": 0.47, "PBEsol": 0.33, "rev-vdW-DF2": 0.45}, {"member": "Mo", "note": "The surface reacts, and a lower structure may well have been missed.", "r²SCAN+rVV10": 2.19, "PBEsol": 2.1, "rev-vdW-DF2": 2.09}, {"member": "Rh", "note": "The cluster that the energies use lies wholly beneath the slab's top layer, so they say nothing of how the metal binds to this surface or wets it. The surface reacts, and a lower structure may well have been missed.", "r²SCAN+rVV10": 0.41, "PBEsol": 0.24, "rev-vdW-DF2": 0.48}, {"member": "Ru", "note": "The cluster that the energies use lies wholly beneath the slab's top layer, so they say nothing of how the metal binds to this surface or wets it. The surface reacts, and a lower structure may well have been missed.", "r²SCAN+rVV10": 0.73, "PBEsol": 0.59, "rev-vdW-DF2": 0.81}, {"member": "W", "note": "The surface reacts, and a lower structure may well have been missed.", "r²SCAN+rVV10": 2.44, "PBEsol": 2.18, "rev-vdW-DF2": 2.3}], "agreement": {"margin": 0.04, "all methods": {"on_each_member's_sign": {"agree": 7, "disagree": 0}, "on_each_pair's_order": {"agree": 19, "disagree": 0, "too_close_to_tell": 2}}, "PBEsol against r²SCAN+rVV10": {"on_each_member's_sign": {"agree": 7, "disagree": 0}, "on_each_pair's_order": {"agree": 20, "disagree": 0, "too_close_to_tell": 1}, "mean_difference": -0.177, "mean_absolute_difference_as_percent_of_the_mean_size": 14.3, "mean_absolute_difference_in_changes_between_members_as_percent_of_their_mean_size": 11.0}, "rev-vdW-DF2 against r²SCAN+rVV10": {"on_each_member's_sign": {"agree": 7, "disagree": 0}, "on_each_pair's_order": {"agree": 19, "disagree": 0, "too_close_to_tell": 2}, "mean_difference": -0.0371, "mean_absolute_difference_as_percent_of_the_mean_size": 6.4, "mean_absolute_difference_in_changes_between_members_as_percent_of_their_mean_size": 10.6}}}]}